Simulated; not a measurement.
{"formula": "RaTcH9", "space_group": "P6_3/mmc", "property": "band gap", "method": {"name": "HSE06, without phonons or spin–orbit coupling, but for the values that name the coupling", "program": "dft", "known_error": "In our tests on crystals other than halides to which it gave 4 to 6 eV, HSE06 missed 14 measured band gaps by 0.4 eV on average, nearly always too narrow, and 28 edges of absorption by as much, either way."}, "notes": ["The change that spin–orbit coupling makes to the gap is from HSE06 made self-consistent with it.", "The remaining notes are on the crystal's structure and ground state.", "Nearly all the compounds of Ra from which the hull is built are copies of like elements' compounds, so a missing competing phase is likelier than usual."], "structure": {"cell": {"a": 5.325, "c": 9.906}, "sites": [["Ra", "2a", 0, 0, 0], ["Tc", "2c", "1/3", "2/3", 0.25], ["H", "6h", 0.1555, 0.311, 0.25], ["H", "12k", 0.4632, 0.9264, 0.1308]], "relaxed_in": "r²SCAN", "starting_structure": "a guess, made by putting other elements into another crystal's structure, with its cell estimated from like compounds, by learned potentials and a fit to DFT's volumes"}, "values": {"band_gap_eV": 4.8, "gap_type": "direct", "valence_top_at": "Γ", "conduction_bottom_at": "Γ", "least_direct_gap_eV": 4.8, "band_gap_with_spin_orbit_eV": 4.72, "least_direct_gap_with_spin_orbit_eV": 4.72}, "ground_state": {"method": "r²SCAN", "program": "dft", "energy_above_hull_meV_per_atom": 0, "band_gap_eV": 4.14, "band_gap_with_spin_orbit_eV": 4.06, "magnetic_order": "none"}, "run_times": {"this_property": ["HSE06 single point with band energies (22 atoms, 32 k-points, bands at 2 k-points): 17 s on 16 vCPUs (Intel Xeon).", "HSE06 single point (22 atoms, 32 k-points): 14 s on 16 vCPUs (Intel Xeon).", "HSE06+SOC single point (22 atoms, 32 k-points): 1.7 min on 32 vCPUs (AMD EPYC).", "Together these used 62 vCPU-minutes."]}}